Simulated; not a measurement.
{"material": "I4₁/amd TiO₂(101) on P-4m2 InGaAs₂(100) [zincblende (110)]", "family": "junctions of semiconductors and insulators", "design": {"substrate": "InGaAs2", "film": "TiO2 I4_1/amd", "fit": 1}, "method": "One abrupt interface between two stoichiometric slabs in vacuum, at 0 K, with the film strained to the substrate. Indices are on the axes of each space group's standard setting. Each crystal was relaxed beforehand in r²SCAN+rVV10 in VASP. The learned potential PET-MAD ranked its faces and endings, and with D3 chose the arrangement, and but for magnetic metals and some other magnets set the film's thinning and inner displacements and each slab's far face, which DFT holds as they are. r²SCAN+rVV10 in our DFT code (PAW, 480 eV, dipole correction) relaxed up to 6 Å on each side of the interface, and the same atoms of each slab alone, for up to three pairs of endings. The values are those of the pair with the highest work of separation less the cost of its two cuts, which is the potential's less what the bare slabs gain in DFT. Band edges are those of the unstrained bulk crystals in HSE06, plus any spin–orbit shift from r²SCAN in VASP, lined up by the atoms' potentials in each slab's middle, and followed to the interface along any field there.", "check_against_measurements": {"summary": "The valence offsets were compared with published measurements on 103 pairs, whatever face was measured, and the conduction offsets on 40, many of them derived from measured gaps. They were 0.91 and 0.93 eV off (root mean square). Half of the valence offsets were within 0.38 eV, but 19 missed by over 1 eV, and the worst by 3.9 eV. Sorted afterwards, those with a face that is said to be made neutral by a partly filled plane, or with a warning of a field, did no better than predicting no change, and those with a gap of over 6 eV were about 1.2 eV off. The work and the dipole are unchecked. About a fifth of the library was added after this comparison: most of its magnets, ordered alloys and semimetals, every crystal of over 24 atoms, and those with Pr, Nd or a noble gas.", "properties": {"valence offset": {"bar": "missed, with a mean error in a change of 0.92 eV, against a bar of 0.35 and 1.76 for predicting no change", "least_change_taken_as_resolved": "0.95 eV"}, "conduction offset": {"bar": "missed, with a mean error in a change of 0.70 eV, against a bar of 0.35 and 1.42 for predicting no change", "least_change_taken_as_resolved": "0.95 eV"}}}, "known_limit": "Our DFT code often warns that a k-mesh, which is shifted off Γ, lacks the crystal's symmetry. For 107 bulk crystals with that warning, the HSE06 gaps were within 0.1 eV of VASP's. Its effect on the slabs is untested.", "warnings": ["Under this face, InGaAs₂'s ordered cell has planes with unlike shares of In and Ga, where a random alloy's are alike. So its bare levels and the values belong to this ordering and ending, and needn't be the alloy's.", "InGaAs₂ is a small ordered cell, which stands for a crystal whose mixed atoms are usually disordered. Its gap and band edges may differ from a random one's by a few tenths of an eV.", "Nothing tests how far the two crystals would react in time, or whether this interface could be grown. Other faces, endings or oxygen contents can give very different values."], "caution": "Some of these results are doubtful; see the notes after them.", "substrate": {"formula": "InGaAs2", "space_group": "P-4m2", "lattice_lengths_A": [4.129, 4.129, 5.929], "face": "(100)", "cells_in_the_ending": 1, "outer_planes_before_relaxing": "InAs, GaAs at 2.1 Å", "on_the_relaxed_bare_face": "each element's outermost atom lies at a depth of 0.0 Å for As, 0.6 Å for In and 2.2 Å for Ga", "hse06_gap_eV": 0.56, "r2scan_rvv10_gap_without_spin_orbit_coupling_eV": 0.33, "spin_orbit_coupling_included": true, "bare_ionisation_energy_eV": 4.94, "bare_electron_affinity_eV": 4.38}, "film": {"formula": "TiO2", "space_group": "I4_1/amd", "lattice_lengths_A": [3.785, 3.785, 9.516], "face": "(101)", "cells_in_the_ending": 1, "outer_planes_before_relaxing": "O, TiO at 0.8 Å, TiO at 1.5 Å, O at 2.3 Å", "on_the_relaxed_bare_face": "each element's outermost atom lies at a depth of 0.0 Å for O and 0.8 Å for Ti", "note": "The lattice lengths are the unstrained crystal's, and the bare levels the strained film's.", "hse06_gap_eV": 3.59, "r2scan_rvv10_gap_without_spin_orbit_coupling_eV": 2.48, "spin_orbit_coupling_included": false, "bare_ionisation_energy_eV": 8.34, "bare_electron_affinity_eV": 4.75}, "fit": "4 cells of TiO₂(101) on 3 of InGaAs₂(100), with [010] along [011], in 73.4 Å² and 216 atoms; the film is strained by −0.6% and −4.7% in the plane and +3.0% along its normal", "values": {"valence_offset_eV": -3.25, "conduction_offset_eV": -0.22, "work_of_separation_J_per_m2": 0.31, "shortest_distance_across_A": 2.45, "interface_dipole_eV": 0.15, "alignment": "staggered (type II), with the lower conduction edge in TiO₂ and the higher valence edge in InGaAs₂"}, "standard_errors": {"valence_offset_eV": 0.2, "conduction_offset_eV": 0.2, "interface_dipole_eV": 0.2}, "definitions": {"valence_offset_eV": "The film's valence edge less the substrate's.", "conduction_offset_eV": "The film's conduction edge less the substrate's.", "work_of_separation_J_per_m2": "The energy to part the interface into two relaxed slabs, with the film still strained.", "shortest_distance_across_A": "The shortest distance between an atom of the substrate and one of the film.", "interface_dipole_eV": "How far joining raises the film's levels against the substrate's, from where a common vacuum level puts them.", "standard_errors": "Rough allowances for tied endings, a field in a slab, charge in r²SCAN's bands or a semimetal's gap on the k-mesh. They aren't statistical, and leave out the method's own error."}, "search": ["the learned potential PET-MAD, with D3's dispersion, relaxed 32 placings of 2 pairs of endings, and has a work of separation of 0.31 J/m² for this one", "InGaAs₂ ends, before relaxing and in one cell of its face, in InAs, GaAs at 2.1 Å", "TiO₂ ends, before relaxing and in one cell of its face, in O, TiO at 0.8 Å, TiO at 1.5 Å, O at 2.3 Å", "InGaAs₂'s indices are on its ordered cell's axes, and its (100) is the (110) face of its parent zincblende"], "other_endings": ["in the same DFT with InGaAs₂ ending in GaAs, InAs at 2.1 Å, which ranks 0.06 J/m² behind: valence offset −2.96 eV, conduction offset +0.07 eV, dipole +0.20 eV and work of separation 0.25 J/m², with a bare ionisation energy of 5.18 eV for InGaAs₂ and O–Ga nearest across (its joined cell's furthest atom, of Ga, moved 0.72 Å; less sure, for a field in a slab)"], "bonding": "shortest distance across 2.45 Å (O–In, the film's atom first); contacts within 1.17 times their covalent radii and 0.7 Å of both atoms' shortest: Ti–As 1.4 per nm² at 3.00 Å", "structure": {"cell_A": [[4.129, 5.929, 0.0], [-8.257, 5.929, 0.0], [0.0, 0.0, 60.48]], "symbols": "Ga As In As Ga As In As Ga As In As Ga As In As Ga As In As Ga As In As Ga As In As Ga As In As Ga As In As Ga As In As Ga As In As Ga As In As Ga As In As Ga As In As Ga As In As Ga As In As Ga As In As Ga As In As O Ti O O Ti O O Ti O O Ti O O Ti O O Ti O O Ti O O Ti O O Ti O O Ti O O Ti O O Ti O O Ti O O Ti O O Ti O O Ti O O Ti O O Ti O O Ti O O Ti O O Ti O O Ti O O Ti O O Ti O O Ti O O Ti O O Ti O O Ti O O Ti O O Ti O O Ti O O Ti O O Ti O O Ti O O Ti O O Ti O O Ti O O Ti O O Ti O O Ti O O Ti O O Ti O O Ti O O Ti O O Ti O O Ti O O Ti O O Ti O", "substrate_atoms": 72, "positions_from_the_learned_potential_A": [[-2.07, 8.5, 8.13], [-4.13, 7.4, 7.36], [-4.13, 5.96, 9.6], [-2.07, 10.27, 9.79], [-2.06, 8.87, 11.83], [-4.13, 7.49, 11.77], [-4.13, 5.93, 13.87], [-2.06, 10.26, 13.87], [-2.06, 8.89, 15.93], [-4.13, 7.53, 15.93], [-4.13, 5.93, 18.0], [-2.06, 10.26, 18.0], [-2.06, 8.89, 20.06], [-4.13, 7.53, 20.06], [-4.13, 5.93, 22.13], [-2.06, 10.26, 22.13], [-2.06, 8.89, 24.19], [-4.13, 7.53, 24.19], [-4.14, 5.95, 26.27], [-2.08, 10.25, 26.26], [-2.12, 8.92, 28.38], [-4.16, 7.54, 28.39], [-4.07, 5.46, 29.95], [-2.03, 10.06, 30.54], [-6.2, 8.5, 8.13], [-0.0, 1.47, 7.36], [0.0, 0.03, 9.6], [2.06, 4.35, 9.79], [-6.19, 8.87, 11.83], [0.0, 1.56, 11.77], [0.0, 0.0, 13.87], [2.06, 4.33, 13.87], [2.06, 2.96, 15.93], [0.0, 1.6, 15.93], [0.0, 0.0, 18.0], [2.06, 4.33, 18.0], [2.06, 2.96, 20.06], [0.0, 1.6, 20.06], [0.0, 0.0, 22.13], [2.06, 4.33, 22.13], [2.06, 2.96, 24.19], [0.0, 1.6, 24.19], [0.0, 0.02, 26.3], [2.08, 4.31, 26.26], [2.03, 3.03, 28.41], [0.04, 1.56, 28.42], [-4.14, 11.58, 30.35], [2.0, 4.22, 30.55], [-2.07, 2.57, 8.13], [-0.0, 7.4, 7.36], [0.0, 5.96, 9.6], [-2.07, 4.35, 9.79], [-2.06, 2.94, 11.83], [0.0, 7.49, 11.77], [-0.0, 5.93, 13.87], [-2.06, 4.33, 13.87], [-2.06, 2.96, 15.93], [0.0, 7.53, 15.93], [-0.0, 5.93, 18.0], [-2.06, 4.33, 18.0], [-2.06, 2.96, 20.06], [0.0, 7.53, 20.06], [-0.0, 5.93, 22.13], [-2.06, 4.33, 22.13], [-2.06, 2.96, 24.19], [0.0, 7.53, 24.19], [0.02, 5.92, 26.23], [-2.06, 4.34, 26.21], [-1.98, 2.97, 28.25], [0.0, 7.64, 28.23], [0.02, 5.66, 29.83], [-1.94, 4.12, 30.38], [2.12, 4.59, 53.12], [0.79, 5.57, 52.35], [-0.71, 4.41, 52.67], [-0.74, 6.64, 51.55], [-2.18, 5.45, 51.62], [1.51, 5.05, 50.79], [-1.91, 5.25, 49.55], [1.85, 4.81, 48.83], [0.43, 3.6, 48.75], [0.31, 5.89, 48.02], [-1.09, 4.66, 47.88], [2.64, 4.24, 47.19], [-0.77, 4.43, 45.95], [-2.21, 5.49, 45.25], [1.56, 2.78, 45.12], [1.44, 5.08, 44.39], [0.04, 3.85, 44.26], [-1.39, 4.92, 43.57], [0.35, 3.62, 42.32], [-1.08, 4.68, 41.63], [-0.41, 6.42, 41.5], [2.57, 4.27, 40.77], [1.17, 3.04, 40.64], [-0.26, 4.11, 39.95], [1.48, 2.81, 38.7], [0.05, 3.87, 38.01], [0.7, 5.62, 37.93], [-1.45, 4.93, 37.09], [-0.83, 6.7, 37.07], [0.87, 3.3, 36.35], [-0.45, 6.49, 35.08], [1.09, 3.09, 34.32], [1.81, 4.84, 34.26], [-0.36, 4.13, 33.31], [0.26, 5.94, 33.54], [-1.09, 6.87, 32.73], [-0.97, 9.04, 53.12], [-2.31, 10.01, 52.35], [-3.81, 8.86, 52.67], [-3.84, 11.09, 51.55], [-5.28, 9.89, 51.62], [-1.59, 9.5, 50.79], [-5.0, 9.7, 49.55], [-1.24, 9.25, 48.83], [-2.66, 8.04, 48.75], [-2.79, 10.33, 48.02], [-4.18, 9.11, 47.88], [-0.45, 8.69, 47.19], [-3.87, 8.87, 45.95], [-5.3, 9.94, 45.25], [-1.54, 7.23, 45.12], [-1.66, 9.52, 44.39], [-3.06, 8.3, 44.26], [-4.49, 9.36, 43.57], [-2.74, 8.06, 42.32], [-4.18, 9.13, 41.63], [-3.51, 10.87, 41.5], [-0.53, 8.71, 40.77], [-1.93, 7.49, 40.64], [-3.36, 8.55, 39.95], [-1.62, 7.25, 38.7], [-3.05, 8.32, 38.01], [-2.4, 10.07, 37.92], [-4.55, 9.38, 37.12], [-3.93, 11.14, 37.05], [-2.23, 7.73, 36.34], [-3.62, 10.87, 35.01], [-1.96, 7.52, 34.25], [-1.4, 9.3, 34.33], [-3.48, 8.55, 33.2], [-2.85, 10.35, 33.43], [-4.12, 11.52, 32.67], [0.06, 1.63, 53.12], [-1.27, 2.6, 52.35], [1.35, 7.38, 52.67], [-2.8, 3.68, 51.55], [-0.12, 8.41, 51.62], [-0.56, 2.09, 50.79], [0.16, 8.22, 49.55], [-0.21, 1.84, 48.83], [2.5, 6.56, 48.75], [-1.75, 2.92, 48.02], [0.98, 7.62, 47.88], [0.58, 1.28, 47.19], [1.29, 7.39, 45.95], [-0.14, 8.46, 45.25], [3.62, 5.75, 45.12], [-0.63, 2.11, 44.39], [2.11, 6.81, 44.26], [0.67, 7.88, 43.57], [2.42, 6.58, 42.32], [0.99, 7.65, 41.63], [-2.47, 3.45, 41.5], [0.5, 1.3, 40.77], [3.23, 6.0, 40.64], [1.8, 7.07, 39.95], [3.55, 5.77, 38.7], [2.11, 6.84, 38.01], [-1.36, 2.66, 37.92], [0.61, 7.89, 37.13], [-2.87, 3.72, 37.08], [2.92, 6.22, 36.32], [-2.58, 3.46, 35.12], [3.22, 6.08, 34.27], [-0.37, 1.91, 34.41], [1.75, 7.1, 33.17], [-1.88, 2.99, 33.51], [-3.28, 3.95, 32.84], [-3.04, 6.08, 53.12], [-4.37, 7.05, 52.35], [-5.87, 5.9, 52.67], [-5.9, 8.12, 51.55], [-7.34, 6.93, 51.62], [-3.66, 6.53, 50.79], [-7.07, 6.73, 49.55], [-3.31, 6.29, 48.83], [-4.73, 5.08, 48.75], [-4.85, 7.37, 48.02], [-6.25, 6.14, 47.88], [-2.52, 5.73, 47.19], [-5.94, 5.91, 45.95], [-7.37, 6.98, 45.25], [-3.6, 4.26, 45.12], [-3.72, 6.56, 44.39], [-5.12, 5.33, 44.26], [-6.55, 6.4, 43.57], [-4.81, 5.1, 42.32], [-6.24, 6.17, 41.63], [-5.57, 7.9, 41.5], [-2.6, 5.75, 40.77], [-3.99, 4.52, 40.64], [-5.42, 5.59, 39.95], [-3.68, 4.29, 38.7], [-5.11, 5.36, 38.01], [-4.47, 7.11, 37.92], [-6.62, 6.41, 37.07], [-5.98, 8.17, 37.09], [-4.31, 4.75, 36.35], [-5.63, 7.99, 35.15], [-4.07, 4.58, 34.37], [-3.39, 6.34, 34.39], [-5.48, 5.62, 33.29], [-4.95, 7.42, 33.6], [-6.37, 8.26, 32.84]], "relaxed_positions_A": [[-2.07, 8.5, 8.13], [-4.13, 7.4, 7.36], [-4.13, 5.96, 9.6], [-2.07, 10.27, 9.79], [-2.06, 8.87, 11.83], [-4.13, 7.49, 11.77], [-4.13, 5.93, 13.87], [-2.06, 10.26, 13.87], [-2.06, 8.89, 15.93], [-4.13, 7.53, 15.93], [-4.13, 5.93, 18.0], [-2.06, 10.26, 18.0], [-2.06, 8.89, 20.06], [-4.13, 7.53, 20.06], [-4.13, 5.93, 22.13], [-2.06, 10.26, 22.13], [-2.06, 8.89, 24.19], [-4.13, 7.53, 24.19], [-4.14, 5.95, 26.28], [-2.07, 10.24, 26.27], [-2.1, 8.91, 28.37], [-4.14, 7.53, 28.41], [-4.03, 5.47, 30.03], [-2.03, 10.06, 30.54], [-6.2, 8.5, 8.13], [-0.0, 1.47, 7.36], [0.0, 0.03, 9.6], [2.06, 4.35, 9.79], [-6.19, 8.87, 11.83], [0.0, 1.56, 11.77], [0.0, 0.0, 13.87], [2.06, 4.33, 13.87], [2.06, 2.96, 15.93], [0.0, 1.6, 15.93], [0.0, 0.0, 18.0], [2.06, 4.33, 18.0], [2.06, 2.96, 20.06], [0.0, 1.6, 20.06], [0.0, 0.0, 22.13], [2.06, 4.33, 22.13], [2.06, 2.96, 24.19], [0.0, 1.6, 24.19], [0.02, 0.01, 26.28], [2.08, 4.31, 26.25], [2.05, 3.03, 28.38], [0.05, 1.58, 28.38], [-4.12, 11.58, 30.24], [2.04, 4.19, 30.53], [-2.07, 2.57, 8.13], [-0.0, 7.4, 7.36], [0.0, 5.96, 9.6], [-2.07, 4.35, 9.79], [-2.06, 2.94, 11.83], [0.0, 7.49, 11.77], [0.0, 5.93, 13.87], [-2.06, 4.33, 13.87], [-2.06, 2.96, 15.93], [0.0, 7.53, 15.93], [0.0, 5.93, 18.0], [-2.06, 4.33, 18.0], [-2.06, 2.96, 20.06], [0.0, 7.53, 20.06], [0.0, 5.93, 22.13], [-2.06, 4.33, 22.13], [-2.06, 2.96, 24.19], [0.0, 7.53, 24.19], [0.02, 5.93, 26.23], [-2.06, 4.35, 26.21], [-1.98, 2.98, 28.24], [0.02, 7.62, 28.25], [0.05, 5.65, 29.85], [-1.9, 4.08, 30.38], [2.12, 4.59, 53.13], [0.79, 5.56, 52.36], [-0.71, 4.41, 52.68], [-0.74, 6.64, 51.56], [-2.18, 5.44, 51.63], [1.5, 5.04, 50.8], [-1.91, 5.24, 49.56], [1.85, 4.8, 48.84], [0.43, 3.59, 48.76], [0.31, 5.88, 48.02], [-1.09, 4.65, 47.89], [2.64, 4.24, 47.2], [-0.78, 4.42, 45.96], [-2.21, 5.49, 45.26], [1.56, 2.78, 45.13], [1.44, 5.07, 44.4], [0.04, 3.84, 44.27], [-1.39, 4.91, 43.58], [0.35, 3.61, 42.33], [-1.08, 4.68, 41.64], [-0.41, 6.41, 41.51], [2.56, 4.26, 40.78], [1.17, 3.03, 40.65], [-0.26, 4.1, 39.96], [1.48, 2.8, 38.71], [0.05, 3.87, 38.02], [0.7, 5.62, 37.93], [-1.46, 4.93, 37.11], [-0.84, 6.69, 37.06], [0.85, 3.3, 36.36], [-0.47, 6.5, 35.09], [1.07, 3.09, 34.33], [1.78, 4.85, 34.28], [-0.38, 4.14, 33.32], [0.23, 5.94, 33.53], [-1.11, 6.89, 32.74], [-0.98, 9.03, 53.13], [-2.31, 10.01, 52.36], [-3.81, 8.85, 52.68], [-3.84, 11.08, 51.56], [-5.28, 9.89, 51.63], [-1.59, 9.49, 50.8], [-5.0, 9.69, 49.56], [-1.24, 9.24, 48.84], [-2.67, 8.03, 48.76], [-2.79, 10.33, 48.02], [-4.18, 9.1, 47.89], [-0.45, 8.68, 47.2], [-3.87, 8.87, 45.96], [-5.3, 9.93, 45.26], [-1.54, 7.22, 45.13], [-1.66, 9.52, 44.4], [-3.06, 8.29, 44.27], [-4.49, 9.35, 43.58], [-2.74, 8.06, 42.33], [-4.18, 9.12, 41.64], [-3.51, 10.86, 41.51], [-0.53, 8.71, 40.78], [-1.93, 7.48, 40.65], [-3.36, 8.54, 39.96], [-1.62, 7.25, 38.71], [-3.05, 8.31, 38.02], [-2.4, 10.06, 37.92], [-4.56, 9.38, 37.14], [-3.93, 11.13, 37.03], [-2.25, 7.72, 36.35], [-3.64, 10.87, 35.02], [-1.98, 7.52, 34.26], [-1.42, 9.31, 34.35], [-3.49, 8.55, 33.21], [-2.87, 10.36, 33.41], [-4.15, 11.5, 32.69], [0.06, 1.62, 53.13], [-1.27, 2.6, 52.36], [1.35, 7.37, 52.68], [-2.8, 3.67, 51.56], [-0.12, 8.4, 51.63], [-0.56, 2.08, 50.8], [0.16, 8.21, 49.56], [-0.21, 1.83, 48.84], [2.5, 6.55, 48.76], [-1.76, 2.92, 48.02], [0.98, 7.62, 47.89], [0.58, 1.27, 47.2], [1.29, 7.38, 45.96], [-0.14, 8.45, 45.26], [3.62, 5.74, 45.13], [-0.63, 2.11, 44.4], [2.1, 6.81, 44.27], [0.67, 7.87, 43.58], [2.42, 6.57, 42.33], [0.98, 7.64, 41.64], [-2.48, 3.45, 41.51], [0.5, 1.3, 40.78], [3.23, 6.0, 40.65], [1.8, 7.06, 39.96], [3.54, 5.76, 38.71], [2.11, 6.83, 38.02], [-1.37, 2.65, 37.92], [0.6, 7.89, 37.14], [-2.88, 3.71, 37.06], [2.91, 6.24, 36.34], [-2.58, 3.47, 35.11], [3.2, 6.07, 34.27], [-0.37, 1.91, 34.4], [1.72, 7.1, 33.18], [-1.91, 3.0, 33.48], [-3.32, 3.93, 32.84], [-3.04, 6.07, 53.13], [-4.37, 7.04, 52.36], [-5.87, 5.89, 52.68], [-5.9, 8.12, 51.56], [-7.34, 6.92, 51.63], [-3.66, 6.53, 50.8], [-7.07, 6.73, 49.56], [-3.31, 6.28, 48.84], [-4.73, 5.07, 48.76], [-4.85, 7.36, 48.02], [-6.25, 6.13, 47.89], [-2.52, 5.72, 47.2], [-5.94, 5.9, 45.96], [-7.37, 6.97, 45.26], [-3.6, 4.26, 45.13], [-3.72, 6.55, 44.4], [-5.12, 5.32, 44.27], [-6.55, 6.39, 43.58], [-4.81, 5.09, 42.33], [-6.24, 6.16, 41.64], [-5.57, 7.89, 41.51], [-2.6, 5.74, 40.78], [-3.99, 4.51, 40.65], [-5.42, 5.58, 39.96], [-3.68, 4.28, 38.71], [-5.11, 5.35, 38.02], [-4.47, 7.1, 37.93], [-6.63, 6.4, 37.08], [-5.99, 8.17, 37.08], [-4.32, 4.76, 36.36], [-5.64, 7.99, 35.15], [-4.1, 4.58, 34.37], [-3.4, 6.34, 34.37], [-5.51, 5.63, 33.31], [-4.97, 7.43, 33.58], [-6.38, 8.28, 32.83]], "largest_force_eV_per_A": 0.009}, "notes_on_the_results": {"warnings": ["The slab of TiO₂ carries a field, by which its levels are put 0.16 eV lower at the interface than in its middle. The values are less sure for that.", "In the slab of TiO₂, the elements' potentials have shifted from the bulk's by amounts that differ by 0.33 eV, and their mean places its edges.", "In r²SCAN's narrower gaps the two crystals' bands overlap, so charge that passes between them may make the offsets too small."]}, "run_times": ["structure search with the learned potential PET-MAD and D3 (216 atoms): 759 s on 16 vCPUs (AMD EPYC).", "r²SCAN+rVV10 potentials and edges of a bulk crystal in our DFT code, 2 runs (4 to 6 atoms): 6 to 7 s each on 16 vCPUs (AMD EPYC, Intel Xeon).", "HSE06 band edges of a bulk crystal in our DFT code, 2 runs (4 to 6 atoms): 7 to 8 s each on 16 vCPUs (AMD EPYC).", "r²SCAN+rVV10 relaxation of a slab in our DFT code, 5 runs (72 to 216 atoms): 91 to 850 s each on 16 vCPUs (AMD EPYC, Intel Xeon).", "r²SCAN+rVV10 single point of a slab in our DFT code, 5 runs (72 to 216 atoms): 68 to 431 s each on 16 vCPUs (AMD EPYC, Intel Xeon)."]}